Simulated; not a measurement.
{"series": "Wet etching by OH⁻, with 3 further water molecules: Ge(SiH₃)–SiH₃, with H or OH on the centre", "what_changes": "the number of OH groups on the centre", "about": "These values are gathered from the members' own records, and the series may have further members that aren't given here. A pair of members is compared in the methods that have both. The methods disagree on it if two put it in opposite orders, each by more than any stated margin, and it's otherwise too close to tell if one is within that margin. Signs are counted likewise. A percentage is null where the mean size is within the margin. Agreement between methods doesn't show that they're right.", "quantities": [{"quantity": "the free-energy barrier at 25 °C, in kJ/mol, as the largest rise from the separate reactants, their complex or an intermediate", "methods_and_checks": ["Each cluster is a free molecule, whose name gives the bond that breaks after a dash, or as atoms 1 and 2 of its SMILES, and one step's rate isn't a film's etch rate. The functionals' values are def2-TZVPD single points by PySCF 2.15.1, in SMD water unless another continuum is named, on B3LYP-D4's structures, which a learned potential proposed, and with B3LYP-D4's vibrations. Any CCSD(T) is Psi4 1.11's DLPNO, with MP2's correction to the basis limit and ωB97M-V's solvation. The separate reactants are the cluster alone, and the etchant with its waters, each at 1 mol/L but for water, which is pure. Every method's barrier is along the path whose top is the lowest found by ωB97M-V, though it may start from a minimum beside that path, and every method's highest free energy is on that same path, which needn't be the lowest by the other methods. These calculations missed their check against measurements. ωB97M-V's barriers are 13 kJ/mol (17%) off on average for molecules in water, and order 49 of 53 clearly different pairs rightly, but its differences are about as far off as the measured ones are large. Against films' etch rates it's 27 kJ/mol (30%) off for Si, Ge and their compounds, and 44 (54%) too low for metals' oxides. It orders only 24 of 35 clear pairs of films rightly, and wrongly makes nitride faster than silica in dilute HF, and Ge slower than Si in H₂O₂.", "Water's own path also runs in such a bath, so a barrier above water's doesn't mean that this etchant slows the step."], "members": [{"member": "GeH₂(SiH₃)–SiH₃", "note": "Direct.", "ωB97M-V": 121.0, "PBE0-D3(BJ)": 125.1, "r²SCAN-D4": 127.5, "LC-ωPBE-D3(BJ)": 135.7, "CCSD(T)": 127.1, "ωB97M-V in C-PCM": 116.8}, {"member": "GeH(SiH₃)(OH)–SiH₃", "note": "Associative.", "ωB97M-V": 84.8, "PBE0-D3(BJ)": 84.0, "r²SCAN-D4": 83.0, "LC-ωPBE-D3(BJ)": 96.6, "CCSD(T)": 90.3, "ωB97M-V in C-PCM": 78.3}, {"member": "Ge(SiH₃)(OH)₂–SiH₃", "note": "Associative.", "ωB97M-V": 77.1, "PBE0-D3(BJ)": 74.6, "r²SCAN-D4": 71.3, "LC-ωPBE-D3(BJ)": 89.6, "CCSD(T)": 81.8, "ωB97M-V in C-PCM": 67.3}], "agreement": {"margin": 4.0, "all methods": {"on_each_member's_sign": {"agree": 3, "disagree": 0}, "on_each_pair's_order": {"agree": 3, "disagree": 0}}, "PBE0-D3(BJ) against ωB97M-V": {"on_each_member's_sign": {"agree": 3, "disagree": 0}, "on_each_pair's_order": {"agree": 3, "disagree": 0}, "mean_difference": 0.267, "mean_absolute_difference_as_percent_of_the_mean_size": 2.6, "mean_absolute_difference_in_changes_between_members_as_percent_of_their_mean_size": 15.0}, "r²SCAN-D4 against ωB97M-V": {"on_each_member's_sign": {"agree": 3, "disagree": 0}, "on_each_pair's_order": {"agree": 3, "disagree": 0}, "mean_difference": -0.367, "mean_absolute_difference_as_percent_of_the_mean_size": 5.0, "mean_absolute_difference_in_changes_between_members_as_percent_of_their_mean_size": 28.0}, "LC-ωPBE-D3(BJ) against ωB97M-V": {"on_each_member's_sign": {"agree": 3, "disagree": 0}, "on_each_pair's_order": {"agree": 3, "disagree": 0}, "mean_difference": 13.0, "mean_absolute_difference_as_percent_of_the_mean_size": 13.8, "mean_absolute_difference_in_changes_between_members_as_percent_of_their_mean_size": 6.6}, "CCSD(T) against ωB97M-V": {"on_each_member's_sign": {"agree": 3, "disagree": 0}, "on_each_pair's_order": {"agree": 3, "disagree": 0}, "mean_difference": 5.43, "mean_absolute_difference_as_percent_of_the_mean_size": 5.8, "mean_absolute_difference_in_changes_between_members_as_percent_of_their_mean_size": 3.2}, "ωB97M-V in C-PCM against ωB97M-V": {"on_each_member's_sign": {"agree": 3, "disagree": 0}, "on_each_pair's_order": {"agree": 3, "disagree": 0}, "mean_difference": -6.83, "mean_absolute_difference_as_percent_of_the_mean_size": 7.2, "mean_absolute_difference_in_changes_between_members_as_percent_of_their_mean_size": 12.8}}}, {"quantity": "the path's highest free energy above the separate reactants at 25 °C, in kJ/mol", "methods_and_checks": ["Each cluster is a free molecule, whose name gives the bond that breaks after a dash, or as atoms 1 and 2 of its SMILES, and one step's rate isn't a film's etch rate. The functionals' values are def2-TZVPD single points by PySCF 2.15.1, in SMD water unless another continuum is named, on B3LYP-D4's structures, which a learned potential proposed, and with B3LYP-D4's vibrations. Any CCSD(T) is Psi4 1.11's DLPNO, with MP2's correction to the basis limit and ωB97M-V's solvation. The separate reactants are the cluster alone, and the etchant with its waters, each at 1 mol/L but for water, which is pure. Every method's barrier is along the path whose top is the lowest found by ωB97M-V, though it may start from a minimum beside that path, and every method's highest free energy is on that same path, which needn't be the lowest by the other methods. These calculations missed their check against measurements. ωB97M-V's barriers are 13 kJ/mol (17%) off on average for molecules in water, and order 49 of 53 clearly different pairs rightly, but its differences are about as far off as the measured ones are large. Against films' etch rates it's 27 kJ/mol (30%) off for Si, Ge and their compounds, and 44 (54%) too low for metals' oxides. It orders only 24 of 35 clear pairs of films rightly, and wrongly makes nitride faster than silica in dilute HF, and Ge slower than Si in H₂O₂.", "Water's own path also runs in such a bath, so a barrier above water's doesn't mean that this etchant slows the step."], "members": [{"member": "GeH₂(SiH₃)–SiH₃", "ωB97M-V": 121.0, "PBE0-D3(BJ)": 125.1, "r²SCAN-D4": 127.5, "LC-ωPBE-D3(BJ)": 135.7, "CCSD(T)": 127.1, "ωB97M-V in C-PCM": 116.8}, {"member": "GeH(SiH₃)(OH)–SiH₃", "ωB97M-V": 84.8, "PBE0-D3(BJ)": 84.0, "r²SCAN-D4": 83.0, "LC-ωPBE-D3(BJ)": 96.6, "CCSD(T)": 90.3, "ωB97M-V in C-PCM": 78.3}, {"member": "Ge(SiH₃)(OH)₂–SiH₃", "ωB97M-V": 77.1, "PBE0-D3(BJ)": 74.6, "r²SCAN-D4": 71.3, "LC-ωPBE-D3(BJ)": 89.6, "CCSD(T)": 81.8, "ωB97M-V in C-PCM": 67.3}], "agreement": {"margin": 4.0, "all methods": {"on_each_member's_sign": {"agree": 3, "disagree": 0}, "on_each_pair's_order": {"agree": 3, "disagree": 0}}, "PBE0-D3(BJ) against ωB97M-V": {"on_each_member's_sign": {"agree": 3, "disagree": 0}, "on_each_pair's_order": {"agree": 3, "disagree": 0}, "mean_difference": 0.267, "mean_absolute_difference_as_percent_of_the_mean_size": 2.6, "mean_absolute_difference_in_changes_between_members_as_percent_of_their_mean_size": 15.0}, "r²SCAN-D4 against ωB97M-V": {"on_each_member's_sign": {"agree": 3, "disagree": 0}, "on_each_pair's_order": {"agree": 3, "disagree": 0}, "mean_difference": -0.367, "mean_absolute_difference_as_percent_of_the_mean_size": 5.0, "mean_absolute_difference_in_changes_between_members_as_percent_of_their_mean_size": 28.0}, "LC-ωPBE-D3(BJ) against ωB97M-V": {"on_each_member's_sign": {"agree": 3, "disagree": 0}, "on_each_pair's_order": {"agree": 3, "disagree": 0}, "mean_difference": 13.0, "mean_absolute_difference_as_percent_of_the_mean_size": 13.8, "mean_absolute_difference_in_changes_between_members_as_percent_of_their_mean_size": 6.6}, "CCSD(T) against ωB97M-V": {"on_each_member's_sign": {"agree": 3, "disagree": 0}, "on_each_pair's_order": {"agree": 3, "disagree": 0}, "mean_difference": 5.43, "mean_absolute_difference_as_percent_of_the_mean_size": 5.8, "mean_absolute_difference_in_changes_between_members_as_percent_of_their_mean_size": 3.2}, "ωB97M-V in C-PCM against ωB97M-V": {"on_each_member's_sign": {"agree": 3, "disagree": 0}, "on_each_pair's_order": {"agree": 3, "disagree": 0}, "mean_difference": -6.83, "mean_absolute_difference_as_percent_of_the_mean_size": 7.2, "mean_absolute_difference_in_changes_between_members_as_percent_of_their_mean_size": 12.8}}}]}